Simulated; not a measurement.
{"property": "nucleation of a metal on a surface: a small cluster, flat against heaped", "metal": "Pt", "atoms": 5, "substrate": "Ag(111)", "series": ["Pt clusters on Ag(111), by the number of atoms", "Clusters of 5 atoms on Ag(111), by the metal", "Clusters of 5 Pt atoms, by the substrate"], "slab": "The slab was cut from the bulk crystal, and its lowest 32 atoms are held. Its cell has 64 atoms.", "method": "Plane-wave PAW DFT, with a dipole correction, a 3×3 k-mesh and 0.15 eV of Gaussian smearing, from which the energies are extrapolated to none. r²SCAN+rVV10 (cutoff 570 eV) chose the structures. RPBE (420 eV) and PBEsol (420 eV) relaxed those again wherever they give a value, with no wider search. Each of these has its own lattice constant. In the DFT code each final energy had a search for lower electronic states with collinear spins, which doesn't try every magnetic order. There is no spin–orbit, zero-point or thermal term, and no vibrations were calculated. The free atom is in each method's lowest state, which needn't be the real atom's.", "search": "The learned potentials PET-MAD-S v1.6.0 and PET-OMat-S v1.0.0 (with D3) relaxed 200 random, grown and altered starts, and any that split or came within 4.3 Å of its periodic image was dropped. r²SCAN+rVV10 at 450 eV on a 2×2 k-mesh shifted off Γ began to relax 22 of their low structures, and went on with 9, of which 3 had the full settings. A potential also chose some of the relaxations' steps, but every structure here ends on DFT's own forces (at most 0.06 eV/Å, or 0.08 in the other relaxed methods).", "definitions": "A cluster is heaped if an atom sits on top of others, or stands over 1.2 Å above one and clearly further from the slab, so an upright one counts. Any other is called flat, and can be tilted, puckered or even three-dimensional. Either may be a saddle. One under which a bond of the slab has parted counts apart, as reacted. Reactions, alloying and defects weren't searched for. But for their difference, the energies are of the lower of flat and heaped, and a positive binding is a gain.", "known_errors": "This method missed our own marks against measurements. In r²SCAN+rVV10, dimers' binding on metals had a median error of 47% (0.09 eV; always guessing the measured median gives 34%), too strong in 6 of 14, with the right sign in 10 of 11 changes over 0.1 eV. Lone atoms' binding, nearly all on metals, had a median error of 26% (0.53 eV; always guessing the measured median gives 15%), too strong in 21 of 26, with the right sign in 48 of 62 changes over 0.1 eV. Whether the flat cluster of six is the lower gave the observed wetting in 50 of 59 pairs, and wrongly said 'wets' in 9 and 'does not wet' in 0, while guessing that metals alone are wetted gets 50. No nitride, silica or passivated face was among these. A search of twice the effort from another seed, on 25 random pairs of this sort, ended over 0.1 eV lower for 8 of 129 structures and as much higher for 1 (by at most 1.2 eV, or 11% of that one's binding against free atoms). It found 6 forms that the first hadn't, and missed 3. With a denser mesh (and a metal one layer thicker) or a wider sheet, the binding per atom of 12 clusters of four against free atoms moved by at most 0.09 eV (2%). Heaped less flat moved by at most 0.11 eV (10% of its mean size), but for one case whose new search missed the lowest heap, by 2.0 eV.", "doubts": ["Some of these results are doubtful; see the notes after them."], "energies_eV": {"heaped less flat, for the whole cluster (positive if flat is lower)": {"r²SCAN+rVV10": 0.98, "RPBE": 0.78, "PBEsol": 0.85}, "binding per atom, against lone adatoms": {"r²SCAN+rVV10": 0.84, "RPBE": 0.66, "PBEsol": 0.87}, "binding of the last atom, against a lone adatom": {"r²SCAN+rVV10": 1.36, "RPBE": 1.07, "PBEsol": 1.42}, "energy per atom over the bulk metal": {"r²SCAN+rVV10": 1.22, "RPBE": 0.98, "PBEsol": 1.29}, "binding per atom, against free atoms": {"r²SCAN+rVV10": 4.89, "RPBE": 3.85, "PBEsol": 5.12}, "binding against two clusters, of 3 and 2 atoms": {"r²SCAN+rVV10": 1.71, "RPBE": 1.33, "PBEsol": 1.82}}, "agreement_on_the_sign": {"heaped less flat, for the whole cluster (positive if flat is lower)": "all 3 methods agree", "binding per atom, against lone adatoms": "all 3 methods agree"}, "reacted_over_the_lowest_intact_in_r²SCAN+rVV10_eV": -0.6, "structures_in_r²SCAN+rVV10": {"surface_cell_ang": [[11.53, 0.0], [5.77, 9.99]], "flat": {"shape": "planar", "raised_atoms": 0, "distances_between_neighbours_ang": [2.52, 2.53, 2.53, 2.56, 2.57, 2.57], "each_atom's_nearest_in_the_slab_ang": ["Ag 2.67, Ag 2.71, Ag 2.95", "Ag 2.68, Ag 2.71, Ag 2.90", "Ag 2.67, Ag 2.72, Ag 2.88", "Ag 2.67, Ag 2.72, Ag 2.89", "Ag 2.62, Ag 2.86"], "heights_over_the_clean_slab's_highest_atom_but_H_ang": [2.09, 2.07, 2.08, 2.07, 2.14], "largest_move_of_a_slab_atom_but_H_ang": 0.33, "bader_charge_e": -1.07, "atoms'_Hirshfeld_moments_muB": [-0.2, -0.2, 0.2, 0.2, 0.0], "moment_of_the_cell_muB": 0.0, "work_function_eV": 5.09, "binding_within_the_cluster_lifted_off_and_frozen_eV": 14.68, "binding_of_that_frozen_cluster_to_the_slab_eV": 9.75, "distance_to_its_periodic_image_ang": 6.9, "atoms_from_its_middle_ang": ["Pt -1.97 1.28 0.00", "Pt -1.95 -1.29 -0.02", "Pt 0.58 -1.27 -0.01", "Pt 0.55 1.26 -0.02", "Pt 2.79 0.03 0.04"], "nearest_slab_atoms_ang": ["Ag 4.18 -0.01 -2.18", "Ag -1.69 0.02 -2.34", "Ag -0.42 2.63 -2.10", "Ag -0.42 -2.61 -2.09", "Ag -3.25 -2.56 -2.03", "Ag -3.25 2.57 -2.01", "Ag 1.21 -0.01 -2.33", "Ag 2.54 -2.43 -1.76", "Ag 2.53 2.43 -1.78"]}, "heaped": {"shape": "three-dimensional", "raised_atoms": 1, "distances_between_neighbours_ang": [2.6, 2.6, 2.61, 2.61, 2.61, 2.62, 2.62, 2.63], "each_atom's_nearest_in_the_slab_ang": ["Ag 4.45", "Ag 2.68, Ag 2.76, Ag 2.76", "Ag 2.68, Ag 2.76, Ag 2.76", "Ag 2.68, Ag 2.77, Ag 2.78", "Ag 2.68, Ag 2.77, Ag 2.78"], "heights_over_the_clean_slab's_highest_atom_but_H_ang": [3.92, 2.06, 2.06, 2.08, 2.08], "largest_move_of_a_slab_atom_but_H_ang": 0.28, "bader_charge_e": -0.75, "atoms'_Hirshfeld_moments_muB": [0.5, 0.5, 0.5, 0.6, 0.6], "moment_of_the_cell_muB": 2.9, "work_function_eV": 4.94, "binding_within_the_cluster_lifted_off_and_frozen_eV": 15.16, "binding_of_that_frozen_cluster_to_the_slab_eV": 8.29, "distance_to_its_periodic_image_ang": 8.0, "atoms_from_its_middle_ang": ["Pt -0.02 0.01 1.48", "Pt -1.78 -0.49 -0.38", "Pt -0.47 1.79 -0.38", "Pt 1.78 0.48 -0.36", "Pt 0.48 -1.78 -0.36"], "nearest_slab_atoms_ang": ["Ag -0.73 -1.30 -2.71", "Ag 0.77 1.29 -2.71", "Ag -2.23 1.29 -2.44", "Ag -3.61 -1.25 -2.30", "Ag -0.72 3.75 -2.30", "Ag 0.75 -3.75 -2.29", "Ag 3.62 1.23 -2.29", "Ag 2.25 -1.30 -2.44"]}, "reacted": {"shape": "three-dimensional", "distances_between_neighbours_ang": [2.58, 2.6, 2.62, 2.64, 2.67, 2.68, 2.69], "each_atom's_nearest_in_the_slab_ang": ["Ag 2.77, Ag 2.77, Ag 2.77, Ag 2.77, Ag 2.89, Ag 2.90", "Ag 2.73, Ag 2.73, Ag 2.75", "Ag 2.73, Ag 2.73, Ag 2.79, Ag 2.80", "Ag 2.72, Ag 2.72", "Ag 2.70, Ag 2.72, Ag 2.78"], "heights_over_the_clean_slab's_highest_atom_but_H_ang": [-0.09, 2.11, 2.08, 1.98, 2.01], "slab_bonds_parted": {"Ag–Ag": 15}, "largest_move_of_a_slab_atom_but_H_ang": 2.88, "bader_charge_e": -1.26, "atoms'_Hirshfeld_moments_muB": [0.0, 0.2, 0.3, 0.4, 0.2], "moment_of_the_cell_muB": 1.3, "work_function_eV": 4.94, "distance_to_its_periodic_image_ang": 7.6, "atoms_from_its_middle_ang": ["Pt -1.26 1.34 -1.71", "Pt 0.35 -2.62 0.49", "Pt 1.61 -0.35 0.46", "Pt -0.97 -0.34 0.37", "Pt 0.27 1.97 0.39"], "nearest_slab_atoms_ang": ["Ag 0.29 3.81 -1.58", "Ag -2.63 -1.22 -1.60", "Ag 0.32 -1.24 -1.86", "Ag 1.77 1.30 -1.78", "Ag 1.77 -3.76 -1.55", "Ag 3.23 -1.24 -1.55", "Ag 3.04 1.98 0.60", "Ag -1.16 -3.71 -1.53", "Ag -2.58 3.77 -1.56", "Ag -2.61 0.45 -3.96", "Ag -4.03 1.28 -1.57", "Ag -1.15 2.96 -3.95", "Ag 0.26 0.48 -4.00"]}}, "lone_adatom": {"binding_against_the_free_atom_eV": {"r²SCAN+rVV10": 4.04, "RPBE": 3.19, "PBEsol": 4.24}, "in_r²SCAN+rVV10": {"each_atom's_nearest_in_the_slab_ang": ["Ag 2.60, Ag 2.60, Ag 2.60"], "heights_over_the_clean_slab's_highest_atom_but_H_ang": [1.89], "largest_move_of_a_slab_atom_but_H_ang": 0.1, "bader_charge_e": -0.43, "atoms'_Hirshfeld_moments_muB": [0.0], "moment_of_the_cell_muB": 0.0, "work_function_eV": 4.66}}, "free_atom's_unpaired_electrons": {"r²SCAN+rVV10": 2.0, "RPBE": 2.0, "PBEsol": 2.0}, "bulk_metal_cohesive_energy_eV": {"r²SCAN+rVV10": 6.11, "RPBE": 4.83, "PBEsol": 6.41}, "clean_slab_in_r²SCAN+rVV10": {"work_function_eV": 4.53}, "other_runs": "Those of the lone adatom, the clean slab and the other references are in this pair's record of two atoms, and each smaller cluster's in its own.", "notes_on_the_results": {"doubts": ["With 5 Pt a learned potential gave a lower structure that came too near its periodic image, such as an endless chain, so a larger cell may hold a lower and longer shape.", "With 4 and 5 Pt a reacted structure lies lower in r²SCAN+rVV10, so the intact ones that the energies use are only metastable.", "The program questioned the state or energy of the free atom in PBEsol (fractionally_occupied_shell)."]}, "run_times": ["search for a cluster's structures on the learned potential PET-MAD-S v1.6.0 (69 atoms): 437 s on 8 vCPUs (AMD EPYC).", "search for a cluster's structures on the learned potential PET-OMat-S v1.0.0 (69 atoms): 183 s on 8 vCPUs (Intel Xeon).", "r²SCAN+rVV10 points of a first look at a cluster (first steps chosen on PET-MAD-S v1.6.0, corrected to them), in the DFT code, 10 runs (69 atoms): 88 to 225 s each on 8 vCPUs (AMD EPYC, AMD EPYC 9755, Intel Xeon).", "r²SCAN+rVV10 points of a first look at a cluster (first steps chosen on PET-OMat-S v1.0.0, corrected to them), in the DFT code, 12 runs (69 atoms): 117 to 203 s each on 8 vCPUs (AMD EPYC 9755, Intel Xeon).", "r²SCAN+rVV10 points that relax a cluster (first steps chosen on PET-OMat-S v1.0.0, corrected to them), in the DFT code, 3 runs (69 atoms): 124 to 496 s each on 8 vCPUs (AMD EPYC 9755, Intel Xeon).", "r²SCAN+rVV10 points that relax a cluster (first steps chosen on PET-MAD-S v1.6.0, corrected to them), in the DFT code (69 atoms): 159 s on 8 vCPUs (AMD EPYC 9755).", "r²SCAN+rVV10 points that relax a cluster, with the search for lower states (first steps chosen on PET-MAD-S v1.6.0, corrected to them), in the DFT code, 2 runs (69 atoms): 2,725 to 4,060 s each on 16 vCPUs (Intel Xeon).", "r²SCAN+rVV10 points that relax a cluster, with the search for lower states (first steps chosen on PET-OMat-S v1.0.0, corrected to them), in the DFT code (69 atoms): 3,948 s on 16 vCPUs (Intel Xeon).", "RPBE points that relax a cluster, with the search for lower states (first steps chosen on PET-MAD-S v1.6.0, corrected to them), in the DFT code, 2 runs (69 atoms): 859 to 1,114 s each on 16 vCPUs (AMD EPYC, Intel Xeon 6975P-C).", "PBEsol points that relax a cluster, with the search for lower states (first steps chosen on PET-MAD-S v1.6.0, corrected to them), in the DFT code, 2 runs (69 atoms): 434 to 785 s each on 16 vCPUs (AMD EPYC 9755, Intel Xeon).", "r²SCAN+rVV10 single points of a cluster lifted off its slab, with the search for lower states, in the DFT code, 2 runs (5 atoms): 300 to 393 s each on 8 vCPUs (AMD EPYC, Intel Xeon)."]}